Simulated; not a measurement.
{"material": "Fm-3m ZrC(100) on P4/nmm PrOCl(001)", "family": "metals on semiconductors and insulators", "design": {"substrate": "PrOCl", "film": "ZrC", "fit": 1}, "method": "One abrupt interface between two stoichiometric slabs in vacuum, at 0 K, with the film strained to the substrate. Indices are on the axes of each space group's standard setting. Each crystal was relaxed beforehand in r²SCAN+rVV10 in VASP. The learned potential PET-MAD ranked its faces and endings, and with D3 chose the arrangement, and but for magnetic metals and some other magnets set the film's thinning and inner displacements and each slab's far face, which DFT holds as they are. r²SCAN+rVV10 in our DFT code (PAW, 480 eV, dipole correction) relaxed up to 6 Å on each side of the interface, and the same atoms of each slab alone, for up to three pairs of endings. The values are those of the pair with the highest work of separation less the cost of its two cuts, which is the potential's less what the bare slabs gain in DFT. Band edges are those of the unstrained bulk crystals in HSE06, plus any spin–orbit shift from r²SCAN in VASP, lined up by the atoms' potentials in each slab's middle, and followed to the interface along any field there.", "check_against_measurements": {"summary": "The barriers were compared with published measurements on 249 pairs, whatever face was measured and with a pair's two barriers related by its measured gap, and were 0.45 eV off for electrons and 0.53 for holes (root mean square), with the largest misses on wide gaps. Their differences between two substrates under one metal beat predicting none, though for electrons only narrowly without the gaps of over 5 eV, but those between two metals on one substrate didn't: they were 0.44 eV off against 0.38, though 70% of those measured at 0.2 eV or more had the right sign. The works were compared with those of 62 pairs, mostly from liquid drops on ceramics or glass and then raised by 28% (the median by which the solid metals' calculated surface energies exceed their liquids' measured surface tensions), and were 0.76 J/m² too high on average, most of all on nitrides, SiC and diamond, and their differences were worse than predicting none (1.04 against 0.54 J/m²). The dipole is unchecked. Where two metals' barriers were calculated to differ by 0.65 eV or more, the measured difference was typically a third of that, so a ranking of metals is the calculation's, and may not hold in real contacts. The 25 electron barriers that were calculated at 0.6 eV or less, with 1.5 eV or more for holes, were 0.5 eV too low on average. About a fifth of the library was added after this comparison: most of its magnets, ordered alloys and semimetals, every crystal of over 24 atoms, and those with Pr, Nd or a noble gas. Eleven electron barriers with those metals, seven of them Cr's, were then 0.77 eV off, or 0.43 without Cr on BN, which was 2.2 eV too low. Three more were stopped unfinished.", "properties": {"electron barrier": {"bar": "missed, with an error in a change of substrate of 0.63 eV, against a bar of 0.40 and 1.31 for predicting no change", "least_change_taken_as_resolved": "0.65 eV"}, "hole barrier": {"bar": "missed, with an error in a change of substrate of 0.80 eV, against a bar of 0.40 and 1.71 for predicting no change", "least_change_taken_as_resolved": "0.8 eV"}}, "failed": {"a barrier's change between two metals on one substrate": "an error of 0.44 eV, against a bar of 0.40 and 0.38 for predicting no change", "work of separation": "an error in a change of 1.04 J/m², against a bar of 0.45 and 0.54 for predicting no change"}}, "warnings": ["The 4f electrons of Pr are held in the core, as for a trivalent atom, by pslibrary's PAW files with an added f projector that was set by agreement with VASP.", "In real PrOCl, 4f levels can lie inside this gap, which may then be narrower by over 1 eV, with a higher valence edge, and neither code has them.", "Nothing tests how far the two crystals would react in time, or whether this interface could be grown. Other faces, endings or oxygen contents can give very different values."], "caution": "Some of these results are doubtful; see the notes after them.", "substrate": {"formula": "PrOCl", "space_group": "P4/nmm", "lattice_lengths_A": [4.068, 4.068, 6.804], "face": "(001)", "cells_in_the_ending": 1, "outer_planes_before_relaxing": "Cl, Pr at 1.3 Å, O₂ at 2.5 Å", "on_the_relaxed_bare_face": "each element's outermost atom lies at a depth of 0.0 Å for Cl, 1.4 Å for Pr and 2.6 Å for O", "hse06_gap_eV": 5.89, "r2scan_rvv10_gap_without_spin_orbit_coupling_eV": 4.99, "spin_orbit_coupling_included": true, "bare_ionisation_energy_eV": 7.98, "bare_electron_affinity_eV": 2.09}, "film": {"formula": "ZrC", "space_group": "Fm-3m", "lattice_lengths_A": [4.705, 4.705, 4.705], "face": "(100)", "cells_in_the_ending": 1, "outer_planes_before_relaxing": "ZrC, ZrC at 2.4 Å", "on_the_relaxed_bare_face": "each element's outermost atom lies at a depth of 0.0 Å for C and 0.1 Å for Zr", "note": "The lattice lengths are the unstrained crystal's, and the bare levels the strained film's.", "bare_work_function_eV": 4.06}, "fit": "8 cells of ZrC(100) on 5 of PrOCl(001), with [010] along [120], in 82.7 Å² and 170 atoms; the film is strained by −3.3% and −3.3% in the plane and +1.3% along its normal", "values": {"electron_barrier_eV": 1.65, "hole_barrier_eV": 4.24, "work_of_separation_J_per_m2": 0.37, "shortest_distance_across_A": 3.01, "interface_dipole_eV": 0.32}, "standard_errors": {}, "definitions": {"electron_barrier_eV": "The substrate's conduction edge less the Fermi level.", "hole_barrier_eV": "The Fermi level less the substrate's valence edge.", "work_of_separation_J_per_m2": "The energy to part the interface into two relaxed slabs, with the film still strained.", "shortest_distance_across_A": "The shortest distance between an atom of the substrate and one of the film.", "interface_dipole_eV": "How far joining raises the film's levels against the substrate's, from where a common vacuum level puts them."}, "search": ["the learned potential PET-MAD, with D3's dispersion, relaxed 32 placings, and has a work of separation of 0.53 J/m² for this one", "PrOCl ends, before relaxing and in one cell of its face, in Cl, Pr at 1.3 Å, O₂ at 2.5 Å", "ZrC ends, before relaxing and in one cell of its face, in ZrC, ZrC at 2.4 Å", "the potential has no spin, and was given La in place of Pr"], "other_endings": [], "bonding": "shortest distance across 3.01 Å (Zr–Cl, the film's atom first); contacts within 1.17 times their covalent radii and 0.7 Å of both atoms' shortest: Zr–Cl 4.8 per nm² at 3.01–3.15 Å", "structure": {"cell_A": [[4.068, 8.136, 0.0], [-8.136, 4.068, 0.0], [0.0, 0.0, 44.8]], "symbols": "Cl Pr O O Pr Cl Cl Pr O O Pr Cl Cl Pr O O Pr Cl Cl Pr O O Pr Cl Cl Pr O O Pr Cl Cl Pr O O Pr Cl Cl Pr O O Pr Cl Cl Pr O O Pr Cl Cl Pr O O Pr Cl Cl Pr O O Pr Cl Cl Pr O O Pr Cl Cl Pr O O Pr Cl Cl Pr O O Pr Cl Cl Pr O O Pr Cl Cl Pr O O Pr Cl Zr C Zr C Zr C Zr C Zr C Zr C Zr C Zr C Zr C Zr C Zr C Zr C Zr C Zr C Zr C Zr C Zr C Zr C Zr C Zr C Zr C Zr C Zr C Zr C Zr C Zr C Zr C Zr C Zr C Zr C Zr C Zr C Zr C Zr C Zr C Zr C Zr C Zr C Zr C Zr C", "substrate_atoms": 90, "positions_from_the_learned_potential_A": [[-2.03, 4.07, 6.75], [-4.06, 6.1, 8.17], [-4.06, 4.07, 9.4], [-2.03, 6.1, 9.4], [-2.03, 4.07, 10.62], [-4.07, 6.1, 12.0], [-2.03, 4.07, 13.74], [-4.07, 6.1, 15.07], [-4.07, 4.07, 16.27], [-2.03, 6.1, 16.27], [-2.03, 4.07, 17.47], [-4.07, 6.1, 18.8], [-2.03, 4.07, 20.55], [-4.07, 6.09, 21.87], [-4.06, 4.05, 23.12], [-2.04, 6.1, 23.12], [-2.03, 4.07, 24.36], [-4.08, 5.93, 25.72], [-2.03, 8.14, 6.75], [-4.06, 10.17, 8.17], [-4.06, 8.14, 9.4], [-2.03, 10.17, 9.4], [-2.03, 8.14, 10.62], [-4.07, 10.17, 12.0], [-2.03, 8.14, 13.74], [-4.07, 10.17, 15.07], [-4.07, 8.14, 16.27], [-2.03, 10.17, 16.27], [-2.03, 8.14, 17.47], [-4.07, 10.17, 18.8], [-2.03, 8.14, 20.55], [-4.07, 10.17, 21.9], [-4.07, 8.12, 23.12], [-2.02, 10.16, 23.14], [-2.05, 8.12, 24.34], [-4.13, 10.08, 25.6], [-6.1, 4.07, 6.75], [0.0, 2.03, 8.17], [-8.13, 4.07, 9.4], [-6.1, 6.1, 9.4], [-6.1, 4.07, 10.62], [-0.0, 2.03, 12.0], [-6.1, 4.07, 13.74], [-0.0, 2.03, 15.07], [0.0, 0.0, 16.27], [-6.1, 6.1, 16.27], [-6.1, 4.07, 17.47], [-0.0, 2.03, 18.8], [-6.1, 4.07, 20.55], [0.01, 2.04, 21.88], [-8.13, 4.08, 23.15], [-6.09, 6.09, 23.13], [-6.08, 4.06, 24.33], [0.11, 2.27, 25.74], [2.03, 4.07, 6.75], [0.0, 6.1, 8.17], [0.01, 4.07, 9.4], [2.04, 6.1, 9.4], [-6.1, 8.14, 10.62], [0.0, 6.1, 12.0], [2.03, 4.07, 13.74], [0.0, 6.1, 15.07], [-0.0, 4.07, 16.27], [2.03, 6.1, 16.27], [2.03, 4.07, 17.47], [0.0, 6.1, 18.8], [2.03, 4.07, 20.55], [-0.01, 6.1, 21.87], [0.0, 4.09, 23.12], [2.02, 6.11, 23.12], [2.03, 4.07, 24.33], [-0.18, 6.2, 25.72], [2.03, 8.14, 6.75], [-4.06, 2.03, 8.17], [0.01, 8.14, 9.4], [-2.03, 2.03, 9.4], [2.04, 8.14, 10.62], [-0.0, 10.17, 12.0], [2.03, 8.14, 13.74], [-0.0, 10.17, 15.07], [-0.0, 8.14, 16.27], [-2.03, 2.03, 16.27], [2.03, 8.14, 17.47], [-0.0, 10.17, 18.8], [2.03, 8.14, 20.55], [-4.06, 2.03, 21.88], [-0.0, 8.14, 23.14], [-2.01, 2.03, 23.12], [2.03, 8.14, 24.32], [-3.86, 2.02, 25.74], [-6.96, 4.31, 37.96], [-4.93, 3.29, 38.05], [-4.93, 3.29, 35.63], [-6.96, 4.31, 35.68], [-6.96, 4.31, 33.28], [-4.93, 3.29, 33.28], [-4.91, 3.3, 30.92], [-6.96, 4.31, 30.9], [-6.98, 4.3, 28.66], [-4.96, 3.31, 28.53], [-4.93, 8.37, 37.96], [-2.89, 7.36, 38.05], [-2.9, 7.36, 35.63], [-4.93, 8.37, 35.68], [-4.93, 8.37, 33.28], [-2.89, 7.36, 33.28], [-2.88, 7.34, 30.91], [-4.92, 8.37, 30.89], [-4.92, 8.39, 28.63], [-2.87, 7.38, 28.5], [-1.88, 9.39, 37.96], [0.16, 8.37, 38.05], [0.16, 8.38, 35.63], [-1.88, 9.39, 35.68], [-1.88, 9.39, 33.28], [0.16, 8.37, 33.28], [0.15, 8.37, 30.92], [-1.87, 9.39, 30.89], [-1.88, 9.4, 28.63], [0.16, 8.36, 28.57], [-2.89, 2.27, 37.96], [-0.86, 1.25, 38.05], [-0.86, 1.26, 35.63], [-2.9, 2.27, 35.68], [-2.89, 2.27, 33.28], [-0.86, 1.26, 33.28], [-0.87, 1.27, 30.93], [-2.9, 2.28, 30.86], [-2.92, 2.26, 28.53], [-0.89, 1.22, 28.56], [-3.91, 5.32, 37.96], [-1.88, 4.31, 38.05], [-1.88, 4.31, 35.63], [-3.91, 5.32, 35.68], [-3.91, 5.32, 33.28], [-1.88, 4.31, 33.28], [-1.88, 4.31, 30.89], [-3.9, 5.33, 30.86], [-3.92, 5.34, 28.52], [-1.88, 4.29, 28.43], [-0.86, 6.34, 37.96], [1.17, 5.32, 38.05], [1.17, 5.32, 35.63], [-0.86, 6.34, 35.68], [-0.86, 6.34, 33.28], [1.17, 5.32, 33.28], [1.16, 5.31, 30.92], [-0.86, 6.33, 30.86], [-0.84, 6.35, 28.52], [1.2, 5.3, 28.53], [2.19, 7.36, 37.96], [-3.91, 10.41, 38.05], [-3.91, 10.41, 35.63], [2.19, 7.36, 35.68], [2.19, 7.36, 33.28], [-3.91, 10.41, 33.28], [-3.91, 10.41, 30.96], [2.19, 7.35, 30.9], [2.2, 7.35, 28.66], [-3.9, 10.42, 28.66], [0.16, 3.29, 37.96], [-5.94, 6.34, 38.05], [-5.95, 6.34, 35.63], [0.16, 3.29, 35.68], [0.16, 3.29, 33.28], [-5.94, 6.34, 33.28], [-5.94, 6.35, 30.92], [0.15, 3.29, 30.86], [0.16, 3.27, 28.53], [-5.95, 6.35, 28.57]], "relaxed_positions_A": [[-2.03, 4.07, 6.75], [-4.06, 6.1, 8.17], [-4.06, 4.07, 9.4], [-2.03, 6.1, 9.4], [-2.03, 4.07, 10.62], [-4.07, 6.1, 12.0], [-2.03, 4.07, 13.74], [-4.07, 6.1, 15.07], [-4.07, 4.07, 16.27], [-2.03, 6.1, 16.27], [-2.03, 4.07, 17.47], [-4.07, 6.1, 18.8], [-2.03, 4.07, 20.55], [-4.06, 6.1, 21.86], [-4.06, 4.06, 23.07], [-2.04, 6.11, 23.06], [-2.02, 4.08, 24.29], [-4.07, 5.96, 25.66], [-2.03, 8.14, 6.75], [-4.06, 10.17, 8.17], [-4.06, 8.14, 9.4], [-2.03, 10.17, 9.4], [-2.03, 8.14, 10.62], [-4.07, 10.17, 12.0], [-2.03, 8.14, 13.74], [-4.07, 10.17, 15.07], [-4.07, 8.14, 16.27], [-2.03, 10.17, 16.27], [-2.03, 8.14, 17.47], [-4.07, 10.17, 18.8], [-2.03, 8.14, 20.55], [-4.06, 10.18, 21.91], [-4.07, 8.12, 23.07], [-2.01, 10.17, 23.09], [-2.04, 8.12, 24.27], [-4.11, 10.12, 25.54], [-6.1, 4.07, 6.75], [0.0, 2.03, 8.17], [-8.13, 4.07, 9.4], [-6.1, 6.1, 9.4], [-6.1, 4.07, 10.62], [0.0, 2.03, 12.0], [-6.1, 4.07, 13.74], [0.0, 2.03, 15.07], [0.0, 0.0, 16.27], [-6.1, 6.1, 16.27], [-6.1, 4.07, 17.47], [0.0, 2.03, 18.8], [-6.1, 4.07, 20.55], [0.01, 2.04, 21.87], [-8.12, 4.09, 23.1], [-6.09, 6.1, 23.07], [-6.07, 4.08, 24.27], [0.09, 2.22, 25.65], [2.03, 4.07, 6.75], [0.0, 6.1, 8.17], [0.01, 4.07, 9.4], [2.04, 6.1, 9.4], [-6.1, 8.14, 10.62], [0.0, 6.1, 12.0], [2.03, 4.07, 13.74], [0.0, 6.1, 15.07], [0.0, 4.07, 16.27], [2.03, 6.1, 16.27], [2.03, 4.07, 17.47], [0.0, 6.1, 18.8], [2.03, 4.07, 20.55], [-0.0, 6.11, 21.86], [0.01, 4.09, 23.06], [2.02, 6.12, 23.07], [2.03, 4.07, 24.27], [-0.16, 6.19, 25.67], [2.03, 8.14, 6.75], [-4.06, 2.03, 8.17], [0.01, 8.14, 9.4], [-2.03, 2.03, 9.4], [2.04, 8.14, 10.62], [0.0, 10.17, 12.0], [2.03, 8.14, 13.74], [0.0, 10.17, 15.07], [0.0, 8.14, 16.27], [-2.03, 2.03, 16.27], [2.03, 8.14, 17.47], [0.0, 10.17, 18.8], [2.03, 8.14, 20.55], [-4.06, 2.04, 21.87], [0.0, 8.14, 23.07], [-2.02, 2.04, 23.07], [2.03, 8.16, 24.26], [-3.9, 2.03, 25.65], [-6.98, 4.29, 38.05], [-4.95, 3.27, 38.13], [-4.95, 3.27, 35.71], [-6.98, 4.28, 35.76], [-6.98, 4.29, 33.37], [-4.95, 3.27, 33.37], [-4.93, 3.28, 31.0], [-6.98, 4.29, 30.98], [-6.99, 4.28, 28.72], [-4.97, 3.29, 28.61], [-4.95, 8.35, 38.05], [-2.91, 7.33, 38.13], [-2.91, 7.34, 35.71], [-4.95, 8.35, 35.76], [-4.95, 8.35, 33.37], [-2.91, 7.34, 33.37], [-2.9, 7.33, 30.99], [-4.94, 8.35, 30.97], [-4.94, 8.36, 28.7], [-2.89, 7.36, 28.59], [-1.9, 9.37, 38.05], [0.14, 8.35, 38.13], [0.14, 8.35, 35.71], [-1.9, 9.37, 35.76], [-1.89, 9.37, 33.37], [0.14, 8.35, 33.37], [0.14, 8.35, 31.0], [-1.89, 9.37, 30.97], [-1.9, 9.38, 28.71], [0.14, 8.35, 28.64], [-2.91, 2.25, 38.05], [-0.88, 1.23, 38.13], [-0.88, 1.24, 35.71], [-2.91, 2.25, 35.76], [-2.91, 2.25, 33.37], [-0.88, 1.23, 33.37], [-0.88, 1.25, 31.01], [-2.91, 2.26, 30.95], [-2.93, 2.24, 28.63], [-0.9, 1.21, 28.63], [-3.93, 5.3, 38.05], [-1.89, 4.28, 38.13], [-1.9, 4.29, 35.71], [-3.93, 5.3, 35.76], [-3.93, 5.3, 33.37], [-1.89, 4.29, 33.37], [-1.9, 4.29, 30.97], [-3.92, 5.3, 30.94], [-3.94, 5.32, 28.6], [-1.9, 4.28, 28.54], [-0.88, 6.32, 38.05], [1.16, 5.3, 38.13], [1.16, 5.3, 35.71], [-0.88, 6.32, 35.76], [-0.88, 6.32, 33.37], [1.16, 5.3, 33.37], [1.15, 5.3, 31.0], [-0.88, 6.31, 30.95], [-0.86, 6.32, 28.6], [1.18, 5.28, 28.61], [2.17, 7.34, 38.05], [-3.93, 10.39, 38.13], [-3.93, 10.39, 35.71], [2.17, 7.34, 35.76], [2.17, 7.34, 33.37], [-3.93, 10.39, 33.37], [-3.93, 10.39, 31.03], [2.17, 7.34, 30.98], [2.18, 7.33, 28.73], [-3.92, 10.4, 28.7], [0.14, 3.27, 38.05], [-5.96, 6.32, 38.13], [-5.96, 6.32, 35.71], [0.14, 3.27, 35.76], [0.14, 3.27, 33.37], [-5.96, 6.32, 33.37], [-5.96, 6.32, 31.0], [0.13, 3.27, 30.95], [0.14, 3.25, 28.63], [-5.96, 6.32, 28.63]], "largest_force_eV_per_A": 0.076}, "notes_on_the_results": {"known_limit": "Against measurements of liquid metals on crystals with a gap, this method's works of separation did worse than predicting no change. They are those of ideal, clean faces, and can be many times the measured ones, above all on diamond, SiC and nitrides. "}, "run_times": ["structure search with the learned potential PET-MAD and D3 (170 atoms): 140 s on 16 vCPUs (AMD EPYC).", "r²SCAN+rVV10 potentials and edges of a bulk crystal in our DFT code (6 atoms): 6 s on 16 vCPUs (AMD EPYC).", "HSE06 band edges of a bulk crystal in our DFT code (6 atoms): 62 s on 16 vCPUs (AMD EPYC).", "r²SCAN+rVV10 relaxation of a slab in our DFT code, 3 runs (80 to 170 atoms): 119 to 423 s each on 16 vCPUs (AMD EPYC, Intel Xeon).", "r²SCAN+rVV10 single point of a slab in our DFT code, 3 runs (80 to 170 atoms): 45 to 563 s each on 16 vCPUs (AMD EPYC)."]}